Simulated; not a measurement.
{"material": "Pm-3m ZrIr₃(100) on I4/mmm Ca₄P₂O(001)", "family": "metals on semiconductors and insulators", "design": {"substrate": "Ca4P2O", "film": "ZrIr3", "fit": 1}, "method": "One abrupt interface between two stoichiometric slabs in vacuum, at 0 K, with the film strained to the substrate. Indices are on the axes of each space group's standard setting. Each crystal was relaxed beforehand in r²SCAN+rVV10 in VASP. The learned potential PET-MAD ranked its faces and endings, and with D3 chose the arrangement, and but for magnetic metals and some other magnets set the film's thinning and inner displacements and each slab's far face, which DFT holds as they are. r²SCAN+rVV10 in our DFT code (PAW, 480 eV, dipole correction) relaxed up to 6 Å on each side of the interface, and the same atoms of each slab alone, for up to three pairs of endings. The values are those of the pair with the highest work of separation less the cost of its two cuts, which is the potential's less what the bare slabs gain in DFT. Band edges are those of the unstrained bulk crystals in HSE06, plus any spin–orbit shift from r²SCAN in VASP, lined up by the atoms' potentials in each slab's middle, and followed to the interface along any field there.", "check_against_measurements": {"summary": "The barriers were compared with published measurements on 249 pairs, whatever face was measured and with a pair's two barriers related by its measured gap, and were 0.45 eV off for electrons and 0.53 for holes (root mean square), with the largest misses on wide gaps. Their differences between two substrates under one metal beat predicting none, though for electrons only narrowly without the gaps of over 5 eV, but those between two metals on one substrate didn't: they were 0.44 eV off against 0.38, though 70% of those measured at 0.2 eV or more had the right sign. The works were compared with those of 62 pairs, mostly from liquid drops on ceramics or glass and then raised by 28% (the median by which the solid metals' calculated surface energies exceed their liquids' measured surface tensions), and were 0.76 J/m² too high on average, most of all on nitrides, SiC and diamond, and their differences were worse than predicting none (1.04 against 0.54 J/m²). The dipole is unchecked. Where two metals' barriers were calculated to differ by 0.65 eV or more, the measured difference was typically a third of that, so a ranking of metals is the calculation's, and may not hold in real contacts. The 25 electron barriers that were calculated at 0.6 eV or less, with 1.5 eV or more for holes, were 0.5 eV too low on average. About a fifth of the library was added after this comparison: most of its magnets, ordered alloys and semimetals, every crystal of over 24 atoms, and those with Pr, Nd or a noble gas. Eleven electron barriers with those metals, seven of them Cr's, were then 0.77 eV off, or 0.43 without Cr on BN, which was 2.2 eV too low. Three more were stopped unfinished.", "properties": {"electron barrier": {"bar": "missed, with an error in a change of substrate of 0.63 eV, against a bar of 0.40 and 1.31 for predicting no change", "least_change_taken_as_resolved": "0.65 eV"}, "hole barrier": {"bar": "missed, with an error in a change of substrate of 0.80 eV, against a bar of 0.40 and 1.71 for predicting no change", "least_change_taken_as_resolved": "0.8 eV"}}, "failed": {"a barrier's change between two metals on one substrate": "an error of 0.44 eV, against a bar of 0.40 and 0.38 for predicting no change", "work of separation": "an error in a change of 1.04 J/m², against a bar of 0.45 and 0.54 for predicting no change"}}, "known_limit": "Against measurements of liquid metals on crystals with a gap, this method's works of separation did worse than predicting no change. They are those of ideal, clean faces, and can be many times the measured ones, above all on diamond, SiC and nitrides. Our DFT code often warns that a k-mesh, which is shifted off Γ, lacks the crystal's symmetry. For 107 bulk crystals with that warning, the HSE06 gaps were within 0.1 eV of VASP's. Its effect on the slabs is untested.", "warnings": ["Nothing tests how far the two crystals would react in time, or whether this interface could be grown. Other faces, endings or oxygen contents can give very different values."], "substrate": {"formula": "Ca4P2O", "space_group": "I4/mmm", "lattice_lengths_A": [4.483, 4.483, 15.008], "face": "(001)", "cells_in_the_ending": 1, "outer_planes_before_relaxing": "Ca, P at 0.6 Å, Ca₂O at 2.6 Å", "on_the_relaxed_bare_face": "each element's outermost atom lies at a depth of 0.0 Å for Ca, 0.4 Å for P and 2.5 Å for O", "hse06_gap_eV": 2.04, "r2scan_rvv10_gap_without_spin_orbit_coupling_eV": 1.58, "spin_orbit_coupling_included": false, "bare_ionisation_energy_eV": 3.95, "bare_electron_affinity_eV": 1.91}, "film": {"formula": "ZrIr3", "space_group": "Pm-3m", "lattice_lengths_A": [3.943, 3.943, 3.943], "face": "(100)", "cells_in_the_ending": 1, "outer_planes_before_relaxing": "Ir₂, ZrIr at 2.0 Å", "on_the_relaxed_bare_face": "each element's outermost atom lies at a depth of 0.0 Å for Ir and 1.8 Å for Zr", "note": "The lattice lengths are the unstrained crystal's, and the bare levels the strained film's.", "bare_work_function_eV": 5.15}, "fit": "5 cells of ZrIr₃(100) on 4 of Ca₄P₂O(001), with [02-1] along [010], in 80.4 Å² and 144 atoms; the film is strained by +1.7% and +1.7% in the plane and −1.3% along its normal", "values": {"electron_barrier_eV": 0.25, "hole_barrier_eV": 1.78, "work_of_separation_J_per_m2": 2.27, "shortest_distance_across_A": 2.46, "interface_dipole_eV": 2.98}, "standard_errors": {}, "definitions": {"electron_barrier_eV": "The substrate's conduction edge less the Fermi level.", "hole_barrier_eV": "The Fermi level less the substrate's valence edge.", "work_of_separation_J_per_m2": "The energy to part the interface into two relaxed slabs, with the film still strained.", "shortest_distance_across_A": "The shortest distance between an atom of the substrate and one of the film.", "interface_dipole_eV": "How far joining raises the film's levels against the substrate's, from where a common vacuum level puts them."}, "search": ["the learned potential PET-MAD, with D3's dispersion, relaxed 32 placings of 2 pairs of endings, and has a work of separation of 2.58 J/m² for this one", "Ca₄P₂O ends, before relaxing and in one cell of its face, in Ca, P at 0.6 Å, Ca₂O at 2.6 Å", "ZrIr₃ ends, before relaxing and in one cell of its face, in Ir₂, ZrIr at 2.0 Å"], "other_endings": ["in the same DFT with ZrIr₃ ending in ZrIr, Ir₂ at 2.0 Å, which ranks 0.64 J/m² behind: electron barrier 0.33 eV, hole barrier 1.71 eV, dipole +2.47 eV and work of separation 1.60 J/m², with a bare work function of 4.71 eV for ZrIr₃ and Ir–P nearest across (its joined cell's furthest atom, of Ca, moved 0.53 Å)"], "bonding": "shortest distance across 2.46 Å (Ir–Ca, the film's atom first); contacts within 1.17 times their covalent radii and 0.7 Å of both atoms' shortest: Ir–Ca 12.4 per nm² at 2.46–2.86 Å, Ir–P 10.0 per nm² at 2.53–2.54 Å", "structure": {"cell_A": [[8.966, 0.0, 0.0], [0.0, 8.966, 0.0], [0.0, 0.0, 44.8]], "symbols": "Ca P Ca Ca O P Ca Ca P Ca Ca O P Ca Ca P Ca Ca O P Ca Ca P Ca Ca O P Ca Ca P Ca Ca O P Ca Ca P Ca Ca O P Ca Ca P Ca Ca O P Ca Ca P Ca Ca O P Ca Ca P Ca Ca O P Ca Ca P Ca Ca O P Ca Ca P Ca Ca O P Ca Ca P Ca Ca O P Ca Zr Ir Ir Ir Zr Ir Ir Ir Zr Ir Ir Ir Zr Ir Ir Ir Zr Ir Ir Ir Zr Ir Ir Ir Zr Ir Ir Ir Zr Ir Ir Ir Zr Ir Ir Ir Zr Ir Ir Ir Zr Ir Ir Ir Zr Ir Ir Ir Zr Ir Ir Ir Zr Ir Ir Ir Zr Ir Ir Ir", "substrate_atoms": 84, "positions_from_the_learned_potential_A": [[0.0, 0.01, 6.6], [2.24, 2.24, 7.04], [2.24, 8.96, 9.11], [8.96, 2.24, 9.11], [8.96, 8.96, 9.06], [2.24, 2.24, 11.17], [4.48, 4.48, 11.72], [2.24, 2.24, 14.03], [0.0, 0.0, 14.59], [0.0, 2.24, 16.63], [2.24, 0.0, 16.63], [2.24, 2.24, 16.63], [0.0, 0.0, 18.67], [2.24, 2.24, 19.23], [0.0, 0.0, 21.53], [2.24, 2.24, 22.09], [2.25, 8.72, 24.11], [0.25, 2.24, 24.12], [0.0, 8.96, 24.0], [2.23, 2.23, 26.37], [4.49, 4.48, 26.39], [0.0, 4.49, 6.6], [2.24, 6.72, 7.04], [2.24, 4.48, 9.11], [8.96, 6.72, 9.11], [8.96, 4.48, 9.06], [2.24, 6.72, 11.17], [4.48, 8.97, 11.72], [2.24, 6.72, 14.03], [0.0, 4.48, 14.59], [0.0, 6.72, 16.63], [2.24, 4.48, 16.63], [2.24, 6.72, 16.63], [0.0, 4.48, 18.67], [2.24, 6.72, 19.23], [0.0, 4.48, 21.53], [2.24, 6.72, 22.09], [2.24, 4.73, 24.1], [8.72, 6.72, 24.1], [0.0, 4.48, 24.06], [2.27, 6.72, 26.37], [4.48, 0.01, 26.6], [4.49, 0.01, 6.6], [6.72, 2.24, 7.04], [6.72, 8.96, 9.11], [4.48, 2.24, 9.11], [4.48, 8.96, 9.06], [6.72, 2.24, 11.17], [8.97, 4.48, 11.72], [6.72, 2.24, 14.03], [4.48, 0.0, 14.59], [4.48, 2.24, 16.63], [6.72, 0.0, 16.63], [6.72, 2.24, 16.63], [4.48, 0.0, 18.67], [6.72, 2.24, 19.23], [4.48, 0.0, 21.53], [6.72, 2.24, 22.09], [6.72, 0.25, 24.13], [4.24, 2.23, 24.13], [4.49, 0.0, 24.07], [6.72, 2.26, 26.37], [0.0, 4.49, 26.52], [4.49, 4.49, 6.6], [6.72, 6.72, 7.04], [6.72, 4.48, 9.11], [4.48, 6.72, 9.11], [4.48, 4.48, 9.06], [6.72, 6.72, 11.17], [8.97, 8.97, 11.72], [6.72, 6.72, 14.03], [4.48, 4.48, 14.59], [4.48, 6.72, 16.63], [6.72, 4.48, 16.63], [6.72, 6.72, 16.63], [4.48, 4.48, 18.67], [6.72, 6.72, 19.23], [4.48, 4.48, 21.53], [6.72, 6.72, 22.09], [6.73, 4.24, 24.1], [4.73, 6.74, 24.13], [4.48, 4.48, 24.0], [6.74, 6.75, 26.37], [0.03, 8.94, 26.39], [0.9, 7.19, 38.2], [0.0, 4.5, 38.16], [1.8, 5.39, 36.31], [8.07, 6.29, 36.31], [0.89, 7.19, 34.3], [0.0, 4.5, 34.35], [1.79, 5.39, 32.41], [8.07, 6.29, 32.41], [0.92, 7.11, 30.48], [8.97, 4.49, 30.32], [1.86, 5.44, 28.48], [8.02, 6.36, 28.47], [2.69, 3.6, 38.2], [1.8, 0.91, 38.16], [3.59, 1.81, 36.31], [0.9, 2.7, 36.31], [2.69, 3.6, 34.3], [1.79, 0.91, 34.35], [3.62, 1.79, 32.38], [0.89, 2.71, 32.41], [2.61, 3.58, 30.48], [1.85, 0.89, 30.44], [3.55, 1.97, 28.47], [0.95, 2.64, 28.48], [6.28, 5.4, 38.2], [5.38, 2.7, 38.16], [7.18, 3.6, 36.31], [4.48, 4.5, 36.31], [6.27, 5.4, 34.3], [5.38, 2.7, 34.35], [7.18, 3.61, 32.41], [4.48, 4.5, 32.37], [6.35, 5.42, 30.48], [5.36, 2.64, 30.44], [7.11, 3.54, 28.48], [4.49, 4.49, 28.85], [8.07, 1.81, 38.2], [7.18, 8.08, 38.16], [0.0, 0.01, 36.31], [6.28, 0.91, 36.31], [8.07, 1.81, 34.3], [7.17, 8.08, 34.35], [0.0, 0.01, 32.37], [6.26, 0.88, 32.39], [8.05, 1.88, 30.48], [7.12, 8.1, 30.43], [0.0, 0.02, 28.85], [6.44, 0.94, 28.47], [4.48, 0.02, 38.2], [3.59, 6.29, 38.16], [5.38, 7.19, 36.31], [2.69, 8.08, 36.31], [4.48, 0.02, 34.3], [3.59, 6.29, 34.35], [5.35, 7.2, 32.39], [2.71, 8.11, 32.39], [4.49, 0.01, 30.26], [3.6, 6.34, 30.44], [5.42, 7.02, 28.46], [2.53, 8.05, 28.47]], "relaxed_positions_A": [[0.0, 0.01, 6.6], [2.24, 2.24, 7.04], [2.24, 8.96, 9.11], [8.96, 2.24, 9.11], [8.96, 8.96, 9.06], [2.24, 2.24, 11.17], [4.48, 4.48, 11.72], [2.24, 2.24, 14.03], [0.0, 0.0, 14.59], [0.0, 2.24, 16.63], [2.24, 0.0, 16.63], [2.24, 2.24, 16.63], [0.0, 0.0, 18.67], [2.24, 2.24, 19.23], [0.0, 0.0, 21.53], [2.24, 2.24, 22.09], [2.25, 8.72, 24.12], [0.25, 2.24, 24.12], [0.0, 8.97, 23.97], [2.23, 2.21, 26.36], [4.49, 4.48, 26.4], [0.0, 4.49, 6.6], [2.24, 6.72, 7.04], [2.24, 4.48, 9.11], [8.96, 6.72, 9.11], [8.96, 4.48, 9.06], [2.24, 6.72, 11.17], [4.48, 8.97, 11.72], [2.24, 6.72, 14.03], [0.0, 4.48, 14.59], [0.0, 6.72, 16.63], [2.24, 4.48, 16.63], [2.24, 6.72, 16.63], [0.0, 4.48, 18.67], [2.24, 6.72, 19.23], [0.0, 4.48, 21.53], [2.24, 6.72, 22.09], [2.25, 4.73, 24.11], [8.72, 6.72, 24.1], [0.0, 4.48, 24.04], [2.28, 6.71, 26.36], [4.48, 0.01, 26.62], [4.49, 0.01, 6.6], [6.72, 2.24, 7.04], [6.72, 8.96, 9.11], [4.48, 2.24, 9.11], [4.48, 8.96, 9.06], [6.72, 2.24, 11.17], [8.97, 4.48, 11.72], [6.72, 2.24, 14.03], [4.48, 0.0, 14.59], [4.48, 2.24, 16.63], [6.72, 0.0, 16.63], [6.72, 2.24, 16.63], [4.48, 0.0, 18.67], [6.72, 2.24, 19.23], [4.48, 0.0, 21.53], [6.72, 2.24, 22.09], [6.72, 0.25, 24.14], [4.24, 2.23, 24.12], [4.49, 0.0, 24.04], [6.7, 2.26, 26.36], [0.0, 4.49, 26.52], [4.49, 4.49, 6.6], [6.72, 6.72, 7.04], [6.72, 4.48, 9.11], [4.48, 6.72, 9.11], [4.48, 4.48, 9.06], [6.72, 6.72, 11.17], [8.97, 8.97, 11.72], [6.72, 6.72, 14.03], [4.48, 4.48, 14.59], [4.48, 6.72, 16.63], [6.72, 4.48, 16.63], [6.72, 6.72, 16.63], [4.48, 4.48, 18.67], [6.72, 6.72, 19.23], [4.48, 4.48, 21.53], [6.72, 6.72, 22.09], [6.73, 4.24, 24.11], [4.73, 6.74, 24.13], [4.49, 4.48, 23.97], [6.74, 6.76, 26.35], [0.02, 8.93, 26.4], [0.9, 7.19, 38.21], [0.0, 4.49, 38.17], [1.8, 5.39, 36.31], [8.07, 6.29, 36.31], [0.89, 7.19, 34.31], [0.0, 4.5, 34.36], [1.79, 5.39, 32.43], [8.07, 6.29, 32.43], [0.91, 7.12, 30.5], [8.97, 4.5, 30.33], [1.82, 5.46, 28.51], [8.0, 6.32, 28.51], [2.69, 3.6, 38.21], [1.8, 0.91, 38.17], [3.59, 1.81, 36.31], [0.9, 2.7, 36.31], [2.69, 3.6, 34.31], [1.79, 0.91, 34.36], [3.6, 1.8, 32.4], [0.89, 2.7, 32.43], [2.62, 3.59, 30.5], [1.86, 0.91, 30.44], [3.56, 1.96, 28.49], [0.96, 2.67, 28.51], [6.28, 5.4, 38.21], [5.38, 2.7, 38.17], [7.18, 3.6, 36.31], [4.48, 4.5, 36.31], [6.27, 5.4, 34.31], [5.38, 2.7, 34.36], [7.17, 3.6, 32.43], [4.48, 4.5, 32.4], [6.34, 5.4, 30.5], [5.38, 2.63, 30.44], [7.14, 3.54, 28.51], [4.48, 4.5, 28.86], [8.07, 1.81, 38.21], [7.18, 8.08, 38.17], [0.0, 0.01, 36.31], [6.28, 0.91, 36.31], [8.07, 1.81, 34.31], [7.17, 8.08, 34.36], [-0.0, 0.01, 32.4], [6.27, 0.9, 32.4], [8.06, 1.87, 30.51], [7.1, 8.08, 30.44], [-0.0, 0.02, 28.86], [6.43, 0.94, 28.49], [4.48, 0.02, 38.21], [3.59, 6.29, 38.17], [5.38, 7.19, 36.31], [2.69, 8.08, 36.31], [4.48, 0.02, 34.31], [3.59, 6.29, 34.36], [5.36, 7.2, 32.4], [2.7, 8.1, 32.4], [4.48, 0.01, 30.34], [3.58, 6.36, 30.44], [5.41, 7.03, 28.49], [2.53, 8.06, 28.49]], "largest_force_eV_per_A": 0.017}, "run_times": ["structure search with the learned potential PET-MAD and D3 (144 atoms): 196 s on 16 vCPUs (AMD EPYC).", "r²SCAN+rVV10 potentials and edges of a bulk crystal in our DFT code (7 atoms): 5 s on 16 vCPUs (AMD EPYC).", "HSE06 band edges of a bulk crystal in our DFT code (7 atoms): 6 s on 16 vCPUs (AMD EPYC).", "r²SCAN+rVV10 relaxation of a slab in our DFT code, 5 runs (60 to 144 atoms): 48 to 448 s each on 16 vCPUs (Intel Xeon).", "r²SCAN+rVV10 single point of a slab in our DFT code, 2 runs (144 atoms): 259 to 467 s each on 60 vCPUs (AMD EPYC, Intel Xeon).", "r²SCAN+rVV10 single point of a slab in our DFT code, 3 runs (60 to 84 atoms): 40 to 111 s each on 16 vCPUs (Intel Xeon)."]}